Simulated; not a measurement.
{"title": "Diffusion of V through TiB₂, as an interstitial", "series": ["Guests in TiB₂, between the sites", "V in conducting borides, oxides and phosphides, between the sites"], "method": "Plane-wave PAW DFT in our DFT code, in a neutral periodic cell of the ideal crystal, of fixed size, at 0 K, with no zero-point energy or spin–orbit coupling. The learned potential PET-OMat-S 1.0 proposed starting structures, and gives none of the values. r²SCAN relaxed them with quicker settings: a 2×2×2 k-mesh, a smearing of 0.2 eV, coarser grids, larger cores for a host's late metals, and plane waves that fade out around 390 eV. r²SCAN's energies are single points at those structures, on a 6×6×5 mesh (interpolated from a coarser one) with that cutoff at 390 eV and a search for lower electronic and magnetic states, and are extrapolated from a smearing of 0.1 eV to none. PBEsol, RPBE and optB86b-vdW gave single points on the coarse mesh, with spin only where r²SCAN has moments and with those structures stretched to each one's own lattice, and take r²SCAN's correction for the mesh.", "search": "The potential found 14 forms and tried 93 paths between them. r²SCAN then made 24 relaxations, screened the saddles that could matter by single points, and made 22 climbing-image elastic bands, from bent starts. No saddle's vibrations were calculated. The search lets the guest push out a host atom that stays near, but adds no other defect to the ideal crystal. This is diffusion through the perfect lattice, while in a real film grain boundaries are often much faster.", "definitions": "The migration barrier is the highest saddle of the lowest path found on which the guest can travel without end, over the defect's lowest form. The highest saddle over the guest's own element is the solution energy plus the barrier. The guest comes from body-centred cubic V. A relaxation volume is by how much the defect would swell the crystal at a fixed shape (which the bulk modulus also assumes), and directions are on the conventional cell's three axes.", "known_errors": "Interstitials' barriers in compounds haven't been checked against measurements. In tests, a final mesh 1.6 times as dense moved 9 barriers by 0.01 eV on average (0.4% of their size, and 0.03 eV at most), and 21 vacancies' formation energies by 0.03 eV on average (1.4% of their size, and 0.13 eV at most). Cells of twice the size moved 14 barriers by 0.09 eV on average (3.0% of their size, and 0.39 eV at most), and 12 vacancies' formation energies by 0.07 eV on average (2.3% of their size, and 0.29 eV at most). VASP in our DFT code's place moved 7 barriers by 0.01 eV on average (0.3% of their size, and 0.02 eV at most), and 4 vacancies' formation energies by 0.01 eV on average (0.3% of their size, and 0.02 eV at most). The search can miss a lower path or form. Of 53 routes that a test searched again, twice as hard and with other potentials, 4 ended with a saddle or a resting form over 0.1 eV lower, and 2 with one that much higher, by up to 23% of the barrier. ", "host": {"name": "TiB₂", "structure": "AlB₂ type", "space_group": "P6/mmm (191)", "r²SCAN lattice constants, Å": [3.025, 3.025, 3.222], "r²SCAN bulk modulus, GPa": 263, "supercell": "192 sites, at least 12.1 Å from their images", "formation energy, eV per atom": {"r²SCAN": -1.12, "PBEsol": -1.13, "RPBE": -1.04, "optB86b-vdW": -1.1}, "r²SCAN mean Bader charges, e": {"Ti": 1.54, "B": -0.77}, "r²SCAN chemical potentials, in eV from the pure elements'": {"Ti-rich": {"Ti": 0.0, "B": -1.68}, "B-rich": {"Ti": -3.36, "B": 0.0}}}, "values": {"migration barrier, eV": {"r²SCAN": 0.8, "PBEsol": 0.83, "RPBE": 0.71, "optB86b-vdW": 0.79}, "solution energy, eV": {"r²SCAN": 9.94, "PBEsol": 9.78, "RPBE": 9.71, "optB86b-vdW": 9.61}, "highest saddle over the guest's own element, eV": {"r²SCAN": 10.74, "PBEsol": 10.61, "RPBE": 10.41, "optB86b-vdW": 10.4}, "directions": "That barrier is for travel within the (0 0 1) plane or any equivalent.", "migration barrier in all three dimensions, eV": {"r²SCAN": 2.65, "PBEsol": 2.5, "RPBE": 2.41, "optB86b-vdW": 2.53}, "agreement": "r²SCAN, PBEsol, RPBE and optB86b-vdW put the migration barrier from 0.71 to 0.83 eV, a spread of 15% of r²SCAN's value."}, "rates": {"about": "Each is log₁₀ of a rate in s⁻¹, as ν exp(−E/kT) with that functional's energy. ν is 8.4 THz, the frequency in a sine-shaped well of the limiting hop's r²SCAN height, length and mass. That leaves out the entropy and the number of equivalent hops, which can add two or more decades, and an error of 0.1 eV is 0.75 decades at 400 °C.", "one interstitial's passages over the highest saddle": {"100 °C": {"r²SCAN": 2.1, "PBEsol": 1.7, "RPBE": 3.4, "optB86b-vdW": 2.2}, "400 °C": {"r²SCAN": 6.9, "PBEsol": 6.7, "RPBE": 7.6, "optB86b-vdW": 7.0}, "800 °C": {"r²SCAN": 9.2, "PBEsol": 9.0, "RPBE": 9.6, "optB86b-vdW": 9.2}}}, "the lowest form, in r²SCAN": {"form": "The guest lies off the sites, 1.0 Å from the nearest. Empty or shared site: Ti (1.0 Å from the guest). An atom of Ti lies off the sites, 1.76 Å from the guest.", "guest's nearest atoms' distances, Å": {"Ti": [1.76], "B": [2.02, 2.02, 2.25, 2.25, 2.25, 2.25]}, "guest's Bader charge, e": 0.52, "guest's Bader volume, Å³": 8.7, "guest's moment, μB": 0.0, "relaxation volume, Å³": 18.4, "atoms around the guest (x y z from it, Å)": "Ti 1.53 0.88 0.00; B -0.73 -0.43 1.83; B -0.73 -0.43 -1.83; B -0.66 1.35 1.67; B -0.66 1.35 -1.67; B 0.84 -1.25 1.67; B 0.84 -1.25 -1.67; Ti -2.30 0.48 0.00; Ti -0.73 -2.24 0.00; B 0.89 2.27 1.70; B 0.89 2.27 -1.70; B 2.42 -0.37 1.70; B 2.42 -0.37 -1.70; B -2.21 -1.28 1.67; B -2.21 -1.28 -1.67; Ti -0.62 3.06 0.00; Ti 2.34 -2.07 0.00; B 2.46 1.42 1.80; B 2.46 1.42 -1.80; Ti 0.87 0.50 3.26; Ti 0.87 0.50 -3.26"}, "the highest saddle, in r²SCAN": {"on a hop in which": "the guest moves 1.03 Å", "guest's nearest atoms' distances, Å": {"B": [1.88, 1.88, 2.34, 2.34, 2.42, 2.42], "Ti": [1.96, 2.13]}, "guest's Bader charge, e": 0.54, "guest's Bader volume, Å³": 8.7, "guest's moment, μB": 0.0, "relaxation volume, Å³": 19.9, "atoms around the guest (x y z from it, Å)": "B 0.17 -1.19 1.44; B 0.17 1.19 1.44; Ti -1.80 0.00 -0.76; Ti 2.00 0.00 -0.71; B 0.16 -0.87 -2.17; B 0.16 0.87 -2.17; B -1.37 -1.72 1.00; B -1.37 1.73 1.00; B 1.69 1.75 1.02; B 1.69 -1.75 1.02; Ti 0.16 -2.64 -0.60; Ti 0.16 2.64 -0.60; Ti -1.35 0.00 2.65; Ti 1.68 0.00 2.65; B -1.39 -1.75 -2.25; B -1.39 1.75 -2.25; B -2.91 -0.88 1.05; B -2.91 0.88 1.05; B 1.70 -1.75 -2.24; B 1.70 1.75 -2.24; B 3.21 0.88 1.04; B 3.21 -0.88 1.04"}, "path": {"about": "Energies here are r²SCAN's with the quicker settings, over form A, which is the lowest with the final ones. These hops can be repeated without end, and each round advances the guest by 1.51 Å along [0 1 0] on average.", "forms": {"A": {"energy, eV": 0.0, "form": "The guest lies off the sites, 1.0 Å from the nearest. Empty or shared site: Ti (1.0 Å from the guest). An atom of Ti lies off the sites, 1.76 Å from the guest."}, "B": {"energy, eV": 0.75, "form": "The guest lies off the sites, 1.31 Å from the nearest."}}, "hops": [{"from": "A", "to": "B", "in which": "the guest moves 1.03 Å", "top, eV": 0.77}, {"from": "B", "to": "A", "in which": "the guest moves 1.03 Å", "top, eV": 0.77}]}, "run_times": ["r²SCAN relaxation of the perfect supercell, in our DFT code (192 atoms): 76 s on 16 vCPUs (AMD EPYC).", "r²SCAN single points at the full cutoff, on the fine mesh with a search for lower electronic states, and on the coarse mesh, in our DFT code (192 atoms): 831 s on 16 vCPUs (Intel Xeon).", "single points in PBEsol, RPBE, optB86b-vdW, in our DFT code (192 atoms): 170 s on 8 vCPUs (AMD EPYC).", "relaxations of a reference crystal or molecule in each functional, in our DFT code, 8 runs (1 to 36 atoms): 5 to 49 s each on 8 vCPUs (AMD EPYC).", "a search for forms and paths with the learned potential PET-OMat-S 1.0, which only proposes structures (193 atoms): 2,291 s on 8 vCPUs (Intel Xeon).", "a stretch of the search for the lowest path, which is many r²SCAN relaxations and elastic bands, in our DFT code (193 atoms): 1,117 s on one H100.", "r²SCAN single points at the full cutoff, on the fine mesh with a search for lower electronic states, and on the coarse mesh, in our DFT code, 4 runs (193 atoms): 39 to 66 s each on one H100.", "single points in PBEsol, RPBE, optB86b-vdW, in our DFT code (193 atoms): 70 s on one H100."]}